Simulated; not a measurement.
{"formula": "Gd6IrO12", "space_group": "R-3", "property": "effective masses", "method": {"name": "r²SCAN without spin–orbit coupling or phonons, as the bare bands' conductivity masses, averaged over each edge's carriers at 300 K", "program": "The DFT code and BoltzTraP2 26.3.1"}, "notes": ["A carrier's mass is the harmonic mean over directions.", "The distance to the next band is the least at one k-point, among the states within 0.1 eV of the edge.", "Spin–orbit coupling on its heavy atoms can change the masses markedly.", "The moments are held in their order, which a real crystal may have lost at 300 K. Another order, even of nearly the same energy, can halve or double a heavy mass.", "The remaining notes are on the crystal's structure and ground state.", "With spin–orbit coupling a gap in r²SCAN is usually too narrow, so it needn't be nearer the real one than the gap without.", "The magnetic orders were compared without spin–orbit coupling, which is strong on Ir, and can change which is lowest.", "r²SCAN can choose the wrong magnetic order, or give one to a crystal that really has none."], "caution": "Some of these results are doubtful; see the notes after them.", "structure": {"cell": {"a": 9.893, "c": 9.472}, "sites": [["Gd", "18f", 0.0446, 0.2557, 0.645], ["Ir", "3a", 0, 0, 0], ["O", "18f", 0.0345, 0.2248, 0.402], ["O", "18f", 0.0417, 0.1838, 0.8906]], "relaxed_in": "r²SCAN", "starting_structure": "a guess, made by putting other elements into another crystal's structure, and relaxing or resizing it with learned potentials"}, "values": {"electron_mass_mₑ": 27, "electron_masses_by_direction_mₑ": {"in the ab plane": 34, "along c": 18}, "electron_density_of_states_mass_mₑ": 11, "effective_density_of_conduction_states_at_300_K_per_cm3": 9.1e+20, "distance_to_the_next_conduction_band_of_its_spin_eV": 0.01, "hole_mass_mₑ": 4.7, "hole_masses_by_direction_mₑ": {"in the ab plane": 3.7, "along c": 10}, "hole_density_of_states_mass_mₑ": 12, "effective_density_of_valence_states_at_300_K_per_cm3": 1e+21, "distance_to_the_next_valence_band_of_its_spin_eV": 0.0}, "ground_state": {"method": "r²SCAN", "program": "dft", "energy_above_hull_meV_per_atom": 0, "magnetic_order": "antiferromagnetic"}, "notes_on_the_results": {"notes": ["The gap of these bands, 1.04 eV, is well under HSE06's, 2.08, so their edges may be other states than the real ones, or have other shapes.", "The magnetic cell is twice as large as the crystal's primitive cell. That folds the bands, so the next band can be the same one, brought from another wavevector.", "The remaining notes are on the crystal's structure and ground state.", "The ground state's band edges weren't searched for again with spin–orbit coupling, so its gap with that may be too wide.", "Without a U, the gap in r²SCAN of a compound with moments on an open d shell can be several times too narrow."], "on_the_method": {"known_error": "We have no test on magnets or on bands as narrow as its electrons' and holes', whose masses depend strongly on the functional, and whose real carriers often hop as small polarons."}}, "run_times": {"this_property": ["r²SCAN single point with band energies, 8 runs (38 atoms, 80 k-points, spin-polarised): from 63 s (bands at 23 k-points) to 16 min (bands at 181 k-points) on 16 vCPUs, summing to 45 min.", "BoltzTraP2, band interpolation and Boltzmann transport (38 atoms, 20 bands, 251 irreducible k-points): 8 s on 4 vCPUs (AMD EPYC).", "Together these used 12 vCPU-hours."]}}